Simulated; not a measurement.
{"formula": "FrI2F", "space_group": "P4/mmm", "property": "effective masses", "method": {"name": "r²SCAN+rVV10 without spin–orbit coupling or phonons, as the bare bands' conductivity masses, averaged over each edge's carriers at 300 K", "program": "The DFT code and BoltzTraP2 26.3.1", "known_error": "In our tests against HSE06 with spin–orbit coupling, r²SCAN's mean masses were 8% off for the electrons of 12 semiconductors and 13% off for the holes of nine, which were mostly too light."}, "notes": ["A carrier's mass is the harmonic mean over directions.", "The distance to the next band is the least at one k-point, among the states within 0.1 eV of the edge.", "Spin–orbit coupling on its heavy atoms can change the masses markedly.", "The remaining notes are on the crystal's structure and ground state.", "Nearly all the compounds of Fr from which the hull is built are copies of like elements' compounds, so a missing competing phase is likelier than usual.", "The gap of a halide in r²SCAN+rVV10 is typically 25 to 35% too narrow, by our tests.", "With spin–orbit coupling a gap in r²SCAN+rVV10 is usually too narrow, so it needn't be nearer the real one than the gap without."], "caution": "Some of these results are doubtful; see the notes after them.", "values": {"electron_mass_mₑ": 0.33, "electron_masses_by_direction_mₑ": {"in the ab plane": 1.3, "along c": 0.13}, "electron_density_of_states_mass_mₑ": 0.56, "effective_density_of_conduction_states_at_300_K_per_cm3": 1.1e+19, "conduction_bottom_at": "Z", "distance_to_the_next_conduction_band_eV": 3.27, "hole_mass_mₑ": 1.4, "hole_masses_by_direction_mₑ": {"in the ab plane": 1.2, "along c": 2.0}, "hole_density_of_states_mass_mₑ": 3.3, "effective_density_of_valence_states_at_300_K_per_cm3": 1.5e+20, "valence_top_at": "R", "distance_to_the_next_valence_band_eV": 0.19}, "structure": {"cell": {"a": 4.408, "c": 7.94}, "sites": [["Fr", "1a", 0, 0, 0], ["I", "2h", 0.5, 0.5, 0.3273], ["F", "1c", 0.5, 0.5, 0]], "relaxed_in": "r²SCAN+rVV10", "starting_structure": "a guess, made by putting other elements into another crystal's structure, with its cell estimated from like compounds, by learned potentials and a fit to DFT's volumes"}, "ground_state": {"method": "r²SCAN+rVV10", "program": "dft", "energy_above_hull_meV_per_atom": 22, "magnetic_order": "none"}, "notes_on_the_results": {"notes": ["With spin–orbit coupling the valence top is at Z, so the holes' masses may differ from these."]}, "run_times": {"this_property": ["r²SCAN+rVV10 single point with band energies, 4 runs (4 atoms, 75 k-points): from 18 s (bands at 50 k-points) to 55 s (bands at 253 k-points) on 4 vCPUs (Intel Xeon), summing to 2.3 min.", "r²SCAN+rVV10 single point with band energies, 2 runs (4 atoms, 75 k-points, bands at 320 k-points): 12 to 15 s each on 16 vCPUs (Intel Xeon).", "BoltzTraP2, band interpolation and Boltzmann transport (4 atoms, 3 bands, 612 irreducible k-points): 18 s on 4 vCPUs (AMD EPYC).", "Together these used 18 vCPU-minutes."]}}